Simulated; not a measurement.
{"material": "Pmmn CuTe(001) on I4₁/a BaWO₄(001)", "family": "metals on semiconductors and insulators", "design": {"substrate": "BaWO4", "film": "CuTe", "fit": 1}, "method": "One abrupt interface between two stoichiometric slabs in vacuum, at 0 K, with the film strained to the substrate. Indices are on the axes of each space group's standard setting. Each crystal was relaxed beforehand in r²SCAN+rVV10 in VASP. The learned potential PET-MAD ranked its faces and endings, and with D3 chose the arrangement, and but for magnetic metals and some other magnets set the film's thinning and inner displacements and each slab's far face, which DFT holds as they are. r²SCAN+rVV10 in our DFT code (PAW, 480 eV, dipole correction) relaxed up to 6 Å on each side of the interface, and the same atoms of each slab alone, for up to three pairs of endings. The values are those of the pair with the highest work of separation less the cost of its two cuts, which is the potential's less what the bare slabs gain in DFT. Band edges are those of the unstrained bulk crystals in HSE06, plus any spin–orbit shift from r²SCAN in VASP, lined up by the atoms' potentials in each slab's middle, and followed to the interface along any field there.", "check_against_measurements": {"summary": "The barriers were compared with published measurements on 249 pairs, whatever face was measured and with a pair's two barriers related by its measured gap, and were 0.45 eV off for electrons and 0.53 for holes (root mean square), with the largest misses on wide gaps. Their differences between two substrates under one metal beat predicting none, though for electrons only narrowly without the gaps of over 5 eV, but those between two metals on one substrate didn't: they were 0.44 eV off against 0.38, though 70% of those measured at 0.2 eV or more had the right sign. The works were compared with those of 62 pairs, mostly from liquid drops on ceramics or glass and then raised by 28% (the median by which the solid metals' calculated surface energies exceed their liquids' measured surface tensions), and were 0.76 J/m² too high on average, most of all on nitrides, SiC and diamond, and their differences were worse than predicting none (1.04 against 0.54 J/m²). The dipole is unchecked. Where two metals' barriers were calculated to differ by 0.65 eV or more, the measured difference was typically a third of that, so a ranking of metals is the calculation's, and may not hold in real contacts. The 25 electron barriers that were calculated at 0.6 eV or less, with 1.5 eV or more for holes, were 0.5 eV too low on average. About a fifth of the library was added after this comparison: most of its magnets, ordered alloys and semimetals, every crystal of over 24 atoms, and those with Pr, Nd or a noble gas. Eleven electron barriers with those metals, seven of them Cr's, were then 0.77 eV off, or 0.43 without Cr on BN, which was 2.2 eV too low. Three more were stopped unfinished.", "properties": {"electron barrier": {"bar": "missed, with an error in a change of substrate of 0.63 eV, against a bar of 0.40 and 1.31 for predicting no change", "least_change_taken_as_resolved": "0.65 eV"}, "hole barrier": {"bar": "missed, with an error in a change of substrate of 0.80 eV, against a bar of 0.40 and 1.71 for predicting no change", "least_change_taken_as_resolved": "0.8 eV"}}, "failed": {"a barrier's change between two metals on one substrate": "an error of 0.44 eV, against a bar of 0.40 and 0.38 for predicting no change", "work of separation": "an error in a change of 1.04 J/m², against a bar of 0.45 and 0.54 for predicting no change"}}, "warnings": ["Nothing tests how far the two crystals would react in time, or whether this interface could be grown. Other faces, endings or oxygen contents can give very different values."], "caution": "Some of these results are doubtful; see the notes after them.", "substrate": {"formula": "BaWO4", "space_group": "I4_1/a", "lattice_lengths_A": [5.609, 5.609, 12.56], "face": "(001)", "cells_in_the_ending": 1, "outer_planes_before_relaxing": "O₂, BaW at 1.0 Å, O₂ at 2.0 Å", "on_the_relaxed_bare_face": "each element's outermost atom lies at a depth of 0.0 Å for O, 0.9 Å for Ba and 1.0 Å for W", "hse06_gap_eV": 6.22, "r2scan_rvv10_gap_without_spin_orbit_coupling_eV": 5.19, "spin_orbit_coupling_included": true, "bare_ionisation_energy_eV": 8.03, "bare_electron_affinity_eV": 1.81}, "film": {"formula": "CuTe", "space_group": "Pmmn", "lattice_lengths_A": [3.195, 3.984, 7.101], "face": "(001)", "cells_in_the_ending": 1, "outer_planes_before_relaxing": "Te, Cu at 1.7 Å, Cu at 2.2 Å", "on_the_relaxed_bare_face": "each element's outermost atom lies at a depth of 0.0 Å for Te and 1.7 Å for Cu", "note": "The lattice lengths are the unstrained crystal's, and the bare levels the strained film's.", "bare_work_function_eV": 4.64}, "fit": "10 cells of CuTe(001) on 4 of BaWO₄(001), with [010] along [110], in 125.8 Å² and 224 atoms; the film is strained by −0.5% and −0.7% in the plane and +0.4% along its normal", "values": {"electron_barrier_eV": 2.96, "hole_barrier_eV": 3.26, "work_of_separation_J_per_m2": 0.3, "shortest_distance_across_A": 3.26, "interface_dipole_eV": -0.13}, "standard_errors": {}, "definitions": {"electron_barrier_eV": "The substrate's conduction edge less the Fermi level.", "hole_barrier_eV": "The Fermi level less the substrate's valence edge.", "work_of_separation_J_per_m2": "The energy to part the interface into two relaxed slabs, with the film still strained.", "shortest_distance_across_A": "The shortest distance between an atom of the substrate and one of the film.", "interface_dipole_eV": "How far joining raises the film's levels against the substrate's, from where a common vacuum level puts them."}, "search": ["the learned potential PET-MAD, with D3's dispersion, relaxed 32 placings, and has a work of separation of 0.28 J/m² for this one", "BaWO₄ ends, before relaxing and in one cell of its face, in O₂, BaW at 1.0 Å, O₂ at 2.0 Å", "CuTe ends, before relaxing and in one cell of its face, in Te, Cu at 1.7 Å, Cu at 2.2 Å"], "other_endings": [], "bonding": "shortest distance across 3.26 Å (Te–O, the film's atom first); contacts within 1.17 times their covalent radii and 0.7 Å of both atoms' shortest: Te–Ba 3.2 per nm² at 3.83–3.97 Å", "structure": {"cell_A": [[5.609, 5.609, 0.0], [-11.218, 11.218, 0.0], [0.0, 0.0, 44.8]], "symbols": "O O Ba W O O O O Ba W O O O O Ba W O O O O Ba W O O O O Ba W O O O O Ba W O O O O Ba W O O O O Ba W O O O O Ba W O O O O Ba W O O O O Ba W O O O O Ba W O O O O Ba W O O O O Ba W O O O O Ba W O O O O Ba W O O O O Ba W O O O O Ba W O O O O Ba W O O O O Ba W O O O O Ba W O O O O Ba W O O O O Ba W O O O O Ba W O O Te Cu Cu Te Te Cu Cu Te Te Cu Cu Te Te Cu Cu Te Te Cu Cu Te Te Cu Cu Te Te Cu Cu Te Te Cu Cu Te Te Cu Cu Te Te Cu Cu Te Te Cu Cu Te Te Cu Cu Te Te Cu Cu Te Te Cu Cu Te Te Cu Cu Te Te Cu Cu Te Te Cu Cu Te Te Cu Cu Te Te Cu Cu Te Te Cu Cu Te", "substrate_atoms": 144, "positions_from_the_learned_potential_A": [[-4.4, 9.21, 6.8], [-1.22, 7.62, 6.8], [-2.8, 5.61, 7.72], [-5.61, 8.41, 7.81], [-0.81, 9.71, 8.75], [-4.8, 7.1, 8.74], [-2.08, 7.12, 9.88], [-3.53, 9.71, 9.87], [-5.61, 5.61, 10.86], [-2.8, 8.41, 10.86], [-4.1, 7.7, 11.86], [-1.51, 9.13, 11.86], [-1.51, 6.33, 13.0], [-4.1, 10.5, 13.0], [-5.61, 8.41, 14.0], [-2.8, 5.61, 14.0], [-3.52, 6.9, 15.0], [-2.09, 9.92, 15.0], [-4.89, 9.92, 16.14], [-0.72, 6.9, 16.14], [-2.8, 8.41, 17.14], [-5.61, 5.61, 17.14], [-1.3, 10.5, 18.14], [-4.31, 6.33, 18.14], [-4.31, 9.13, 19.28], [-1.3, 7.7, 19.28], [-2.8, 5.6, 20.27], [-5.61, 8.41, 20.28], [-0.73, 9.7, 21.27], [-4.87, 7.12, 21.27], [-1.97, 7.1, 22.34], [-3.61, 9.72, 22.37], [0.01, 11.21, 23.43], [-2.79, 8.4, 23.28], [-4.0, 7.61, 24.3], [-1.57, 9.17, 24.31], [-4.4, 14.82, 6.8], [-6.83, 7.62, 6.8], [-2.8, 11.22, 7.72], [-5.61, 14.02, 7.81], [-6.42, 9.71, 8.75], [-4.8, 12.71, 8.74], [-2.08, 12.72, 9.88], [-9.14, 9.71, 9.87], [-5.61, 11.22, 10.86], [-2.8, 14.02, 10.86], [-4.1, 13.31, 11.86], [-7.12, 9.13, 11.86], [-1.51, 11.93, 13.0], [-9.71, 10.5, 13.0], [-5.61, 14.02, 14.0], [-2.8, 11.22, 14.0], [-3.52, 12.51, 15.0], [-7.7, 9.92, 15.0], [-4.89, 15.53, 16.14], [-6.33, 6.9, 16.14], [-8.41, 8.41, 17.14], [-5.61, 11.22, 17.14], [-6.9, 10.5, 18.14], [-4.31, 11.93, 18.14], [-4.31, 14.74, 19.28], [-6.9, 7.7, 19.28], [-2.8, 11.22, 20.27], [-5.61, 14.02, 20.28], [-6.34, 9.7, 21.28], [-4.87, 12.73, 21.27], [-1.99, 12.71, 22.39], [-9.24, 9.72, 22.34], [-5.6, 11.22, 23.43], [-8.42, 8.43, 23.29], [-4.04, 13.28, 24.32], [-7.22, 9.24, 24.31], [1.21, 3.6, 6.8], [-6.83, 13.23, 6.8], [-8.41, 11.22, 7.72], [-0.0, 2.8, 7.81], [-6.42, 15.32, 8.75], [0.81, 1.49, 8.74], [-7.69, 12.72, 9.88], [2.08, 4.1, 9.87], [-11.22, 11.22, 10.86], [-8.41, 14.02, 10.86], [1.51, 2.09, 11.86], [-7.12, 14.74, 11.86], [-7.12, 11.93, 13.0], [1.51, 4.89, 13.0], [0.0, 2.8, 14.0], [-8.41, 11.22, 14.0], [-9.13, 12.51, 15.0], [3.52, 4.31, 15.0], [0.72, 4.31, 16.14], [-6.33, 12.51, 16.14], [2.8, 2.8, 17.14], [0.0, 0.0, 17.14], [4.31, 4.89, 18.14], [-9.92, 11.93, 18.14], [1.3, 3.52, 19.28], [-6.9, 13.31, 19.28], [-8.41, 11.23, 20.27], [0.0, 2.8, 20.28], [-6.35, 15.31, 21.28], [0.74, 1.51, 21.27], [-7.59, 12.72, 22.38], [1.98, 4.1, 22.36], [-11.21, 11.22, 23.45], [2.8, 2.81, 23.31], [1.6, 2.02, 24.33], [-7.22, 14.83, 24.33], [1.21, 9.21, 6.8], [-1.22, 2.01, 6.8], [2.81, 5.61, 7.72], [-0.0, 8.41, 7.81], [-0.81, 4.11, 8.75], [0.81, 7.1, 8.74], [3.53, 7.12, 9.88], [-3.53, 4.1, 9.87], [0.0, 5.61, 10.86], [2.81, 8.41, 10.86], [1.51, 7.7, 11.86], [-1.51, 3.52, 11.86], [4.1, 6.33, 13.0], [-4.1, 4.89, 13.0], [0.0, 8.41, 14.0], [2.8, 5.61, 14.0], [2.09, 6.9, 15.0], [-2.09, 4.31, 15.0], [0.72, 9.92, 16.14], [-0.72, 1.3, 16.14], [-2.8, 2.8, 17.14], [0.0, 5.61, 17.14], [-1.3, 4.89, 18.14], [1.3, 6.33, 18.14], [1.3, 9.13, 19.28], [-1.3, 2.09, 19.28], [2.81, 5.61, 20.27], [0.0, 8.41, 20.28], [-0.73, 4.09, 21.27], [0.74, 7.12, 21.27], [3.65, 7.11, 22.35], [-3.61, 4.11, 22.39], [0.0, 5.6, 23.44], [-2.78, 2.79, 23.3], [1.63, 7.59, 24.31], [-1.57, 3.56, 24.33], [4.05, 4.37, 38.0], [-0.16, 0.17, 36.33], [-6.04, 14.48, 35.8], [-10.25, 10.27, 34.14], [4.04, 4.39, 30.98], [-0.18, 0.19, 29.29], [-6.05, 14.48, 28.8], [-10.22, 10.23, 27.15], [1.25, 1.57, 38.0], [2.65, 2.97, 36.33], [-8.85, 11.67, 35.8], [-7.44, 13.07, 34.14], [1.22, 1.58, 30.98], [2.64, 2.97, 29.33], [-8.86, 11.66, 28.81], [-7.46, 13.06, 27.15], [1.81, 6.62, 38.0], [-2.4, 2.41, 36.33], [2.93, 5.5, 35.8], [-1.27, 1.29, 34.14], [1.8, 6.61, 30.99], [-2.41, 2.43, 29.34], [2.92, 5.51, 28.77], [-1.31, 1.32, 27.11], [-1.0, 3.81, 38.0], [0.41, 5.22, 36.33], [0.13, 2.7, 35.8], [1.53, 4.1, 34.14], [-0.99, 3.82, 30.99], [0.42, 5.21, 29.3], [0.12, 2.7, 28.77], [1.54, 4.09, 27.12], [-0.43, 8.86, 38.0], [-4.64, 4.66, 36.33], [0.69, 7.75, 35.8], [-3.52, 3.54, 34.14], [-0.42, 8.86, 31.06], [-4.62, 4.63, 29.4], [0.67, 7.75, 28.83], [-3.53, 3.56, 27.17], [-3.24, 6.06, 38.0], [-1.84, 7.46, 36.33], [-2.12, 4.94, 35.8], [-0.71, 6.34, 34.14], [-3.24, 6.05, 31.06], [-1.87, 7.5, 29.42], [-2.13, 4.96, 28.83], [-0.76, 6.38, 27.17], [-2.68, 11.1, 38.0], [-6.89, 6.9, 36.33], [-1.55, 9.99, 35.8], [-5.76, 5.78, 34.14], [-2.69, 11.12, 31.09], [-6.93, 6.94, 29.44], [-1.57, 10.0, 28.91], [-5.78, 5.79, 27.25], [-5.48, 8.3, 38.0], [-4.08, 9.7, 36.33], [-4.36, 7.18, 35.8], [-2.96, 8.59, 34.14], [-5.5, 8.31, 31.09], [-4.06, 9.68, 29.44], [-4.38, 7.19, 28.9], [-2.97, 8.59, 27.24], [-4.92, 13.35, 38.0], [-9.13, 9.14, 36.33], [-3.8, 12.23, 35.8], [-8.01, 8.02, 34.14], [-4.96, 13.37, 31.04], [-9.13, 9.13, 29.4], [-3.82, 12.22, 28.89], [-2.41, 13.63, 27.23], [-7.73, 10.54, 38.0], [-6.33, 11.95, 36.33], [-6.6, 9.43, 35.8], [-5.2, 10.83, 34.14], [-7.75, 10.57, 31.05], [-6.38, 11.99, 29.37], [-6.61, 9.43, 28.89], [-5.2, 10.81, 27.23]], "relaxed_positions_A": [[-4.4, 9.21, 6.8], [-1.22, 7.62, 6.8], [-2.8, 5.61, 7.72], [-5.61, 8.41, 7.81], [-0.81, 9.71, 8.75], [-4.8, 7.1, 8.74], [-2.08, 7.12, 9.88], [-3.53, 9.71, 9.87], [-5.61, 5.61, 10.86], [-2.8, 8.41, 10.86], [-4.1, 7.7, 11.86], [-1.51, 9.13, 11.86], [-1.51, 6.33, 13.0], [-4.1, 10.5, 13.0], [-5.61, 8.41, 14.0], [-2.8, 5.61, 14.0], [-3.52, 6.9, 15.0], [-2.09, 9.92, 15.0], [-4.89, 9.92, 16.14], [-0.72, 6.9, 16.14], [-2.8, 8.41, 17.14], [-5.61, 5.61, 17.14], [-1.3, 10.5, 18.14], [-4.31, 6.33, 18.14], [-4.31, 9.13, 19.28], [-1.3, 7.7, 19.28], [-2.8, 5.6, 20.26], [-5.61, 8.41, 20.28], [-0.73, 9.7, 21.28], [-4.87, 7.12, 21.28], [-1.97, 7.11, 22.33], [-3.62, 9.72, 22.35], [0.0, 11.21, 23.42], [-2.79, 8.4, 23.27], [-3.99, 7.61, 24.3], [-1.58, 9.18, 24.3], [-4.4, 14.82, 6.8], [-6.83, 7.62, 6.8], [-2.8, 11.22, 7.72], [-5.61, 14.02, 7.81], [-6.42, 9.71, 8.75], [-4.8, 12.71, 8.74], [-2.08, 12.72, 9.88], [-9.14, 9.71, 9.87], [-5.61, 11.22, 10.86], [-2.8, 14.02, 10.86], [-4.1, 13.31, 11.86], [-7.12, 9.13, 11.86], [-1.51, 11.93, 13.0], [-9.71, 10.5, 13.0], [-5.61, 14.02, 14.0], [-2.8, 11.22, 14.0], [-3.52, 12.51, 15.0], [-7.7, 9.92, 15.0], [-4.89, 15.53, 16.14], [-6.33, 6.9, 16.14], [-8.41, 8.41, 17.14], [-5.61, 11.22, 17.14], [-6.9, 10.5, 18.14], [-4.31, 11.93, 18.14], [-4.31, 14.74, 19.28], [-6.9, 7.7, 19.28], [-2.8, 11.22, 20.26], [-5.61, 14.02, 20.28], [-6.35, 9.7, 21.28], [-4.87, 12.73, 21.28], [-1.99, 12.72, 22.36], [-9.24, 9.72, 22.33], [-5.6, 11.23, 23.42], [-8.42, 8.43, 23.28], [-4.02, 13.27, 24.31], [-7.22, 9.23, 24.3], [1.21, 3.6, 6.8], [-6.83, 13.23, 6.8], [-8.41, 11.22, 7.72], [-0.0, 2.8, 7.81], [-6.42, 15.32, 8.75], [0.81, 1.49, 8.74], [-7.69, 12.72, 9.88], [2.08, 4.1, 9.87], [-11.22, 11.22, 10.86], [-8.41, 14.02, 10.86], [1.51, 2.09, 11.86], [-7.12, 14.74, 11.86], [-7.12, 11.93, 13.0], [1.51, 4.89, 13.0], [0.0, 2.8, 14.0], [-8.41, 11.22, 14.0], [-9.13, 12.51, 15.0], [3.52, 4.31, 15.0], [0.72, 4.31, 16.14], [-6.33, 12.51, 16.14], [2.8, 2.8, 17.14], [0.0, 0.0, 17.14], [4.31, 4.89, 18.14], [-9.92, 11.93, 18.14], [1.3, 3.52, 19.28], [-6.9, 13.31, 19.28], [-8.41, 11.22, 20.26], [0.0, 2.8, 20.28], [-6.35, 15.31, 21.28], [0.74, 1.51, 21.28], [-7.59, 12.72, 22.36], [1.98, 4.1, 22.35], [-11.21, 11.22, 23.43], [2.8, 2.81, 23.29], [1.6, 2.02, 24.32], [-7.22, 14.83, 24.31], [1.21, 9.21, 6.8], [-1.22, 2.01, 6.8], [2.81, 5.61, 7.72], [-0.0, 8.41, 7.81], [-0.81, 4.11, 8.75], [0.81, 7.1, 8.74], [3.53, 7.12, 9.88], [-3.53, 4.1, 9.87], [0.0, 5.61, 10.86], [2.81, 8.41, 10.86], [1.51, 7.7, 11.86], [-1.51, 3.52, 11.86], [4.1, 6.33, 13.0], [-4.1, 4.89, 13.0], [0.0, 8.41, 14.0], [2.8, 5.61, 14.0], [2.09, 6.9, 15.0], [-2.09, 4.31, 15.0], [0.72, 9.92, 16.14], [-0.72, 1.3, 16.14], [-2.8, 2.8, 17.14], [0.0, 5.61, 17.14], [-1.3, 4.89, 18.14], [1.3, 6.33, 18.14], [1.3, 9.13, 19.28], [-1.3, 2.09, 19.28], [2.81, 5.61, 20.26], [0.0, 8.41, 20.28], [-0.74, 4.09, 21.28], [0.74, 7.12, 21.28], [3.64, 7.11, 22.33], [-3.61, 4.1, 22.37], [0.0, 5.6, 23.43], [-2.79, 2.79, 23.29], [1.63, 7.59, 24.31], [-1.58, 3.57, 24.32], [4.03, 4.38, 38.12], [-0.18, 0.18, 36.45], [-6.06, 14.48, 35.92], [-10.27, 10.28, 34.26], [4.04, 4.4, 30.99], [-0.18, 0.19, 29.31], [-6.05, 14.48, 28.81], [-10.23, 10.24, 27.16], [1.23, 1.58, 38.12], [2.63, 2.98, 36.45], [-8.87, 11.68, 35.92], [-7.46, 13.08, 34.26], [1.22, 1.58, 30.99], [2.64, 2.97, 29.35], [-8.87, 11.67, 28.81], [-7.46, 13.07, 27.15], [1.79, 6.62, 38.12], [-2.42, 2.42, 36.45], [2.91, 5.51, 35.92], [-1.29, 1.3, 34.26], [1.8, 6.61, 31.0], [-2.41, 2.43, 29.36], [2.92, 5.5, 28.78], [-1.31, 1.32, 27.13], [-1.02, 3.82, 38.12], [0.39, 5.22, 36.45], [0.11, 2.71, 35.92], [1.51, 4.11, 34.26], [-0.99, 3.82, 31.0], [0.42, 5.2, 29.32], [0.12, 2.7, 28.78], [1.53, 4.09, 27.13], [-0.45, 8.87, 38.12], [-4.66, 4.66, 36.45], [0.67, 7.75, 35.92], [-3.54, 3.55, 34.26], [-0.42, 8.86, 31.05], [-4.61, 4.63, 29.39], [0.67, 7.75, 28.83], [-3.53, 3.55, 27.18], [-3.26, 6.06, 38.12], [-1.86, 7.47, 36.45], [-2.14, 4.95, 35.92], [-0.73, 6.35, 34.26], [-3.24, 6.05, 31.06], [-1.87, 7.49, 29.42], [-2.12, 4.95, 28.84], [-0.75, 6.38, 27.18], [-2.7, 11.11, 38.12], [-6.91, 6.91, 36.45], [-1.57, 10.0, 35.92], [-5.78, 5.79, 34.26], [-2.69, 11.12, 31.08], [-6.93, 6.94, 29.43], [-1.56, 10.0, 28.89], [-5.78, 5.8, 27.24], [-5.5, 8.31, 38.12], [-4.1, 9.71, 36.45], [-4.38, 7.19, 35.92], [-2.98, 8.59, 34.26], [-5.5, 8.31, 31.08], [-4.06, 9.68, 29.43], [-4.38, 7.19, 28.89], [-2.97, 8.59, 27.23], [-4.94, 13.36, 38.12], [-9.15, 9.15, 36.45], [-3.82, 12.24, 35.92], [-8.03, 8.03, 34.26], [-4.96, 13.36, 31.03], [-9.13, 9.13, 29.4], [-3.82, 12.22, 28.88], [-2.41, 13.63, 27.22], [-7.75, 10.55, 38.12], [-6.35, 11.95, 36.45], [-6.62, 9.44, 35.92], [-5.22, 10.84, 34.26], [-7.75, 10.57, 31.03], [-6.38, 11.99, 29.36], [-6.61, 9.43, 28.88], [-5.2, 10.81, 27.23]], "largest_force_eV_per_A": 0.023}, "notes_on_the_results": {"known_limit": "Against measurements of liquid metals on crystals with a gap, this method's works of separation did worse than predicting no change. They are those of ideal, clean faces, and can be many times the measured ones, above all on diamond, SiC and nitrides. Our DFT code often warns that a k-mesh, which is shifted off Γ, lacks the crystal's symmetry. For 107 bulk crystals with that warning, the HSE06 gaps were within 0.1 eV of VASP's. Its effect on the slabs is untested. "}, "run_times": ["structure search with the learned potential PET-MAD and D3 (224 atoms): 551 s on 16 vCPUs (AMD EPYC).", "r²SCAN+rVV10 potentials and edges of a bulk crystal in our DFT code (12 atoms): 6 s on 16 vCPUs (AMD EPYC).", "HSE06 band edges of a bulk crystal in our DFT code (12 atoms): 25 s on 16 vCPUs (Intel Xeon).", "r²SCAN+rVV10 relaxation of a slab in our DFT code, 3 runs (80 to 224 atoms): 47 to 899 s each on 16 vCPUs (AMD EPYC, Intel Xeon).", "r²SCAN+rVV10 single point of a slab in our DFT code, 3 runs (80 to 224 atoms): 47 to 972 s each on 16 vCPUs (AMD EPYC, Intel Xeon)."]}